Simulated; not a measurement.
{"formula": "CaWB3", "space_group": "P2_1/m", "property": "Bader charges", "method": {"name": "r²SCAN, with Bader's analysis of the density", "program": "our DFT code", "known_error": "In our tests on over 100 crystals, our DFT code's and VASP's mean charges of an element differed by 0.01 e in the median, and by about 0.3 e at most, in perchlorates, where our DFT code's match a calculation with all the electrons."}, "notes": ["Sites are numbered by element in the order of the structure's list, and are given only where an element's atoms differ by 0.05 e or more.", "A Bader charge is not an oxidation state: in a salt it's usually smaller, and in an alloy it also counts how the atoms share the space.", "Our own script averages the atoms' charges, and gives any maximum of the density on a bond between two like atoms of a non-metal or metalloid to those atoms.", "Electrons between the atoms, as in an electride, count as an atom's unless the density has a maximum there.", "The values leave out spin–orbit coupling."], "structure": {"cell": {"a": 5.491, "b": 3.09, "c": 6.927, "beta": 103.09}, "sites": [["Ca", "2e", 0.1682, 0.25, 0.2053], ["W", "2e", 0.3158, 0.25, 0.716], ["B", "2e", 0.5691, 0.25, 0.0331], ["B", "2e", 0.5887, 0.25, 0.5097], ["B", "2e", 0.9171, 0.25, 0.5099]], "relaxed_in": "r²SCAN", "starting_structure": "a guess, made by putting other elements into another crystal's structure, and relaxing or resizing it with learned potentials"}, "values": {"mean_charges_e": {"Ca": 1.23, "W": 0.85, "B": -0.69}, "charges_of_unlike_sites_e": {"B1": -0.86, "B2": -0.61, "B3": -0.62}, "mean_basin_volumes_Å3": {"Ca": 12.4, "W": 15.6, "B": 9.8}}, "ground_state": {"method": "r²SCAN", "program": "our DFT code", "energy_above_hull_meV_per_atom": 0, "magnetic_order": "none"}, "run_times": {"this_property": ["Our DFT code, r²SCAN single point with Bader charges (10 atoms, 780 k-points): 12 s on 16 vCPUs (AMD EPYC)."]}}